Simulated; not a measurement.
{"material": "P-6m2 MoP(10-11) on P2₁/c As₂Se₃(010)", "family": "metals on semiconductors and insulators", "design": {"substrate": "As2Se3", "film": "MoP", "fit": 1}, "method": "One abrupt interface between two stoichiometric slabs in vacuum, at 0 K, with the film strained to the substrate. Indices are on the axes of each space group's standard setting. Each crystal was relaxed beforehand in r²SCAN+rVV10 in VASP. The learned potential PET-MAD ranked its faces and endings, and with D3 chose the arrangement, and but for magnetic metals and some other magnets set the film's thinning and inner displacements and each slab's far face, which DFT holds as they are. r²SCAN+rVV10 in our DFT code (PAW, 480 eV, dipole correction) relaxed up to 6 Å on each side of the interface, and the same atoms of each slab alone, for up to three pairs of endings. The values are those of the pair with the highest work of separation less the cost of its two cuts, which is the potential's less what the bare slabs gain in DFT. Band edges are those of the unstrained bulk crystals in HSE06, plus any spin–orbit shift from r²SCAN in VASP, lined up by the atoms' potentials in each slab's middle, and followed to the interface along any field there.", "check_against_measurements": {"summary": "The barriers were compared with published measurements on 249 pairs, whatever face was measured and with a pair's two barriers related by its measured gap, and were 0.45 eV off for electrons and 0.53 for holes (root mean square), with the largest misses on wide gaps. Their differences between two substrates under one metal beat predicting none, though for electrons only narrowly without the gaps of over 5 eV, but those between two metals on one substrate didn't: they were 0.44 eV off against 0.38, though 70% of those measured at 0.2 eV or more had the right sign. The works were compared with those of 62 pairs, mostly from liquid drops on ceramics or glass and then raised by 28% (the median by which the solid metals' calculated surface energies exceed their liquids' measured surface tensions), and were 0.76 J/m² too high on average, most of all on nitrides, SiC and diamond, and their differences were worse than predicting none (1.04 against 0.54 J/m²). The dipole is unchecked. Where two metals' barriers were calculated to differ by 0.65 eV or more, the measured difference was typically a third of that, so a ranking of metals is the calculation's, and may not hold in real contacts. The 25 electron barriers that were calculated at 0.6 eV or less, with 1.5 eV or more for holes, were 0.5 eV too low on average. About a fifth of the library was added after this comparison: most of its magnets, ordered alloys and semimetals, every crystal of over 24 atoms, and those with Pr, Nd or a noble gas. Eleven electron barriers with those metals, seven of them Cr's, were then 0.77 eV off, or 0.43 without Cr on BN, which was 2.2 eV too low. Three more were stopped unfinished.", "properties": {"electron barrier": {"bar": "missed, with an error in a change of substrate of 0.63 eV, against a bar of 0.40 and 1.31 for predicting no change", "least_change_taken_as_resolved": "0.65 eV"}, "hole barrier": {"bar": "missed, with an error in a change of substrate of 0.80 eV, against a bar of 0.40 and 1.71 for predicting no change", "least_change_taken_as_resolved": "0.8 eV"}}, "failed": {"a barrier's change between two metals on one substrate": "an error of 0.44 eV, against a bar of 0.40 and 0.38 for predicting no change", "work of separation": "an error in a change of 1.04 J/m², against a bar of 0.45 and 0.54 for predicting no change"}}, "known_limit": "Against measurements of liquid metals on crystals with a gap, this method's works of separation did worse than predicting no change. They are those of ideal, clean faces, and can be many times the measured ones, above all on diamond, SiC and nitrides.", "warnings": ["Nothing tests how far the two crystals would react in time, or whether this interface could be grown. Other faces, endings or oxygen contents can give very different values."], "caution": "Some of these results are doubtful; see the notes after them.", "substrate": {"formula": "As2Se3", "space_group": "P2_1/c", "lattice_lengths_A": [4.306, 9.982, 12.828], "face": "(010)", "cells_in_the_ending": 1, "outer_planes_before_relaxing": "Se₂, As₂Se at 1.0 Å, As₂Se at 2.2 Å, Se₂ at 3.0 Å", "on_the_relaxed_bare_face": "each element's outermost atom lies at a depth of 0.0 Å for Se and 0.8 Å for As", "hse06_gap_eV": 1.96, "r2scan_rvv10_gap_without_spin_orbit_coupling_eV": 1.47, "spin_orbit_coupling_included": true, "bare_ionisation_energy_eV": 5.66, "bare_electron_affinity_eV": 3.69}, "film": {"formula": "MoP", "space_group": "P-6m2", "lattice_lengths_A": [3.229, 3.229, 3.18], "face": "(10-11)", "cells_in_the_ending": 1, "outer_planes_before_relaxing": "Mo, P at 0.4 Å, Mo at 2.1 Å, P at 2.5 Å", "on_the_relaxed_bare_face": "each element's outermost atom lies at a depth of 0.0 Å for Mo and 0.0 Å for P", "note": "The lattice lengths are the unstrained crystal's, and the bare levels the strained film's.", "bare_work_function_eV": 4.26}, "fit": "4 cells of MoP(10-11) on 1 of As₂Se₃(010), with [11-2-3] along [100], in 52.2 Å² and 98 atoms; the film is strained by +0.4% and −5.0% in the plane and +1.5% along its normal", "values": {"electron_barrier_eV": 1.26, "hole_barrier_eV": 0.7, "work_of_separation_J_per_m2": 1.2, "shortest_distance_across_A": 2.45, "interface_dipole_eV": -0.7}, "standard_errors": {}, "definitions": {"electron_barrier_eV": "The substrate's conduction edge less the Fermi level.", "hole_barrier_eV": "The Fermi level less the substrate's valence edge.", "work_of_separation_J_per_m2": "The energy to part the interface into two relaxed slabs, with the film still strained.", "shortest_distance_across_A": "The shortest distance between an atom of the substrate and one of the film.", "interface_dipole_eV": "How far joining raises the film's levels against the substrate's, from where a common vacuum level puts them."}, "search": ["the learned potential PET-MAD, with D3's dispersion, relaxed 32 placings, and has a work of separation of 1.29 J/m² for this one", "As₂Se₃ ends, before relaxing and in one cell of its face, in Se₂, As₂Se at 1.0 Å, As₂Se at 2.2 Å, Se₂ at 3.0 Å", "MoP ends, before relaxing and in one cell of its face, in Mo, P at 0.4 Å, Mo at 2.1 Å, P at 2.5 Å"], "other_endings": [], "bonding": "shortest distance across 2.45 Å (Mo–Se, the film's atom first); contacts within 1.17 times their covalent radii and 0.7 Å of both atoms' shortest: Mo–Se 7.7 per nm² at 2.45–2.62 Å", "structure": {"cell_A": [[4.306, 0.0, 0.0], [-0.109, 12.122, 0.0], [0.0, 0.0, 50.4]], "symbols": "Se Se As As Se Se As As Se Se Se Se As As Se Se As As Se Se Se Se As As Se Se As As Se Se Se Se As As Se Se As As Se Se Se Se As As Se Se As As Se Se P Mo P Mo P Mo P Mo P Mo P Mo P Mo P Mo P Mo P Mo P Mo P Mo P Mo P Mo P Mo P Mo P Mo P Mo P Mo P Mo P Mo P Mo P Mo P Mo", "substrate_atoms": 50, "positions_from_the_learned_potential_A": [[2.31, 10.37, 6.9], [2.38, 4.96, 7.06], [3.85, 12.05, 7.75], [3.94, 3.3, 7.89], [0.33, 7.64, 7.95], [2.53, 1.57, 8.89], [1.75, 9.35, 8.98], [1.75, 6.02, 9.1], [0.17, 11.0, 9.81], [0.22, 4.33, 9.99], [4.12, 7.92, 11.89], [4.18, 1.18, 12.17], [2.62, 6.2, 12.73], [2.61, 2.86, 12.95], [1.81, 10.65, 13.0], [4.01, 4.59, 13.96], [0.4, 8.92, 14.0], [0.52, 0.13, 14.22], [1.97, 7.25, 14.79], [2.02, 1.86, 15.07], [2.17, 10.26, 16.88], [2.23, 4.88, 17.16], [3.68, 11.99, 17.72], [3.8, 3.2, 17.94], [0.18, 7.53, 17.99], [2.39, 1.47, 18.95], [1.59, 9.26, 19.0], [1.58, 5.93, 19.21], [0.02, 10.94, 19.78], [0.07, 4.2, 20.06], [4.12, 7.92, 21.87], [4.18, 1.18, 22.15], [2.62, 6.2, 22.71], [2.61, 2.86, 22.93], [1.81, 10.65, 22.98], [4.01, 4.59, 23.94], [0.4, 8.92, 23.99], [0.52, 0.13, 24.2], [1.97, 7.25, 24.77], [2.02, 1.86, 25.05], [1.61, 11.19, 27.22], [1.55, 4.5, 27.41], [3.27, 0.55, 28.45], [3.11, 3.24, 28.69], [0.2, 7.86, 27.61], [1.75, 1.67, 30.08], [1.31, 9.57, 29.0], [1.74, 6.43, 28.85], [3.74, 10.67, 30.14], [0.17, 5.75, 30.61], [0.31, 10.88, 43.5], [2.46, 11.8, 42.95], [2.42, 10.04, 41.31], [0.26, 10.92, 40.93], [0.26, 9.18, 39.19], [2.41, 10.07, 38.82], [1.31, 11.35, 37.06], [0.26, 9.2, 36.72], [3.48, 10.5, 34.98], [1.32, 11.38, 34.59], [1.32, 9.6, 32.66], [0.25, 7.47, 32.56], [3.63, 1.79, 43.5], [1.47, 2.71, 42.95], [1.43, 0.95, 41.31], [3.57, 1.83, 40.93], [3.58, 0.09, 39.19], [1.42, 0.98, 38.82], [0.31, 2.26, 37.06], [3.57, 0.12, 36.72], [2.45, 1.4, 34.97], [0.3, 2.3, 34.59], [0.28, 0.55, 32.75], [3.46, 10.51, 32.56], [2.52, 4.82, 43.5], [0.36, 5.74, 42.95], [0.32, 3.98, 41.31], [2.46, 4.86, 40.93], [2.47, 3.12, 39.19], [0.31, 4.01, 38.82], [3.51, 5.29, 37.06], [2.46, 3.15, 36.72], [1.34, 4.43, 34.94], [3.49, 5.31, 34.6], [3.46, 3.55, 32.67], [2.42, 1.43, 32.56], [1.42, 7.85, 43.5], [3.57, 8.77, 42.95], [3.53, 7.01, 41.31], [1.36, 7.89, 40.93], [1.37, 6.15, 39.19], [3.52, 7.04, 38.82], [2.42, 8.32, 37.06], [1.35, 6.18, 36.71], [0.26, 7.45, 34.94], [2.42, 8.36, 34.59], [2.41, 6.61, 32.76], [1.3, 4.48, 32.57]], "relaxed_positions_A": [[2.31, 10.37, 6.9], [2.38, 4.96, 7.06], [3.85, 12.05, 7.75], [3.94, 3.3, 7.89], [0.33, 7.64, 7.95], [2.53, 1.57, 8.89], [1.75, 9.35, 8.98], [1.75, 6.02, 9.1], [0.17, 11.0, 9.81], [0.22, 4.33, 9.99], [4.12, 7.92, 11.89], [4.18, 1.18, 12.17], [2.62, 6.2, 12.73], [2.61, 2.86, 12.95], [1.81, 10.65, 13.0], [4.01, 4.59, 13.96], [0.4, 8.92, 14.0], [0.52, 0.13, 14.22], [1.97, 7.25, 14.79], [2.02, 1.86, 15.07], [2.17, 10.26, 16.88], [2.23, 4.88, 17.16], [3.68, 11.99, 17.72], [3.8, 3.2, 17.94], [0.18, 7.53, 17.99], [2.39, 1.47, 18.95], [1.59, 9.26, 19.0], [1.58, 5.93, 19.21], [0.02, 10.94, 19.78], [0.07, 4.2, 20.06], [4.12, 7.92, 21.87], [4.18, 1.18, 22.15], [2.62, 6.2, 22.71], [2.61, 2.86, 22.93], [1.81, 10.65, 22.98], [4.01, 4.59, 23.94], [0.4, 8.92, 23.99], [0.52, 0.13, 24.2], [1.97, 7.25, 24.77], [2.02, 1.86, 25.05], [1.66, 11.16, 27.16], [1.51, 4.45, 27.4], [3.26, 0.55, 28.41], [3.05, 3.27, 28.76], [0.18, 7.89, 27.52], [1.72, 1.58, 30.03], [1.29, 9.52, 28.93], [1.71, 6.44, 28.78], [3.71, 10.65, 30.11], [0.18, 5.77, 30.59], [0.3, 10.89, 43.52], [2.45, 11.8, 42.98], [2.41, 10.04, 41.34], [0.24, 10.92, 40.95], [0.25, 9.19, 39.21], [2.4, 10.07, 38.84], [1.32, 11.36, 37.08], [0.26, 9.22, 36.73], [3.49, 10.51, 34.99], [1.33, 11.41, 34.59], [1.34, 9.63, 32.69], [0.28, 7.5, 32.55], [3.61, 1.8, 43.52], [1.46, 2.71, 42.98], [1.41, 0.95, 41.34], [3.56, 1.83, 40.95], [3.56, 0.09, 39.21], [1.41, 0.98, 38.84], [0.32, 2.27, 37.08], [3.57, 0.13, 36.73], [2.46, 1.43, 34.99], [0.3, 2.33, 34.61], [0.25, 0.56, 32.8], [3.48, 10.53, 32.54], [2.51, 4.83, 43.52], [0.35, 5.74, 42.98], [0.31, 3.98, 41.34], [2.45, 4.86, 40.95], [2.46, 3.12, 39.21], [0.3, 4.01, 38.84], [3.53, 5.3, 37.08], [2.46, 3.17, 36.73], [1.37, 4.46, 34.99], [3.52, 5.34, 34.61], [3.44, 3.58, 32.67], [2.41, 1.47, 32.55], [1.41, 7.86, 43.52], [3.55, 8.77, 42.98], [3.51, 7.01, 41.34], [1.35, 7.89, 40.95], [1.36, 6.15, 39.21], [3.5, 7.04, 38.84], [2.42, 8.33, 37.08], [1.36, 6.2, 36.73], [0.28, 7.47, 34.96], [2.43, 8.39, 34.6], [2.43, 6.61, 32.78], [1.3, 4.5, 32.6]], "largest_force_eV_per_A": 0.075}, "notes_on_the_results": {"warnings": ["The joined cell has rearranged, moving an atom of Se in As₂Se₃ by 1.7 Å, and another search could end elsewhere.", "The crystals have begun to react or mix, and the values include that. These atoms have lost at least half of their shortest bonds to their own crystal, and are bonded to the other: 1 Se of As₂Se₃ (from As to Mo)."]}, "run_times": ["structure search with the learned potential PET-MAD and D3 (98 atoms): 155 s on 16 vCPUs (AMD EPYC).", "r²SCAN+rVV10 potentials and edges of a bulk crystal in our DFT code (20 atoms): 7 s on 16 vCPUs (AMD EPYC).", "HSE06 band edges of a bulk crystal in our DFT code (20 atoms): 35 s on 16 vCPUs (AMD EPYC).", "r²SCAN+rVV10 relaxation of a slab in our DFT code, 3 runs (48 to 98 atoms): 59 to 295 s each on 16 vCPUs (AMD EPYC).", "r²SCAN+rVV10 single point of a slab in our DFT code, 3 runs (48 to 98 atoms): 47 to 257 s each on 16 vCPUs (AMD EPYC, Intel Xeon)."]}